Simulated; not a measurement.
{"material": "I-42d CuPN₂(101) on Im-3 IrAs₃(100)", "family": "junctions of semiconductors and insulators", "design": {"substrate": "IrAs3", "film": "CuPN2", "fit": 1}, "method": "One abrupt interface between two stoichiometric slabs in vacuum, at 0 K, with the film strained to the substrate. Indices are on the axes of each space group's standard setting. Each crystal was relaxed beforehand in r²SCAN+rVV10 in VASP. The learned potential PET-MAD ranked its faces and endings, and with D3 chose the arrangement, and but for magnetic metals and some other magnets set the film's thinning and inner displacements and each slab's far face, which DFT holds as they are. r²SCAN+rVV10 in our DFT code (PAW, 480 eV, dipole correction) relaxed up to 6 Å on each side of the interface, and the same atoms of each slab alone, for up to three pairs of endings. The values are those of the pair with the highest work of separation less the cost of its two cuts, which is the potential's less what the bare slabs gain in DFT. Band edges are those of the unstrained bulk crystals in HSE06, plus any spin–orbit shift from r²SCAN in VASP, lined up by the atoms' potentials in each slab's middle, and followed to the interface along any field there.", "check_against_measurements": {"summary": "The valence offsets were compared with published measurements on 103 pairs, whatever face was measured, and the conduction offsets on 40, many of them derived from measured gaps. They were 0.91 and 0.93 eV off (root mean square). Half of the valence offsets were within 0.38 eV, but 19 missed by over 1 eV, and the worst by 3.9 eV. Sorted afterwards, those with a face that is said to be made neutral by a partly filled plane, or with a warning of a field, did no better than predicting no change, and those with a gap of over 6 eV were about 1.2 eV off. The work and the dipole are unchecked. About a fifth of the library was added after this comparison: most of its magnets, ordered alloys and semimetals, every crystal of over 24 atoms, and those with Pr, Nd or a noble gas.", "properties": {"valence offset": {"bar": "missed, with a mean error in a change of 0.92 eV, against a bar of 0.35 and 1.76 for predicting no change", "least_change_taken_as_resolved": "0.95 eV"}, "conduction offset": {"bar": "missed, with a mean error in a change of 0.70 eV, against a bar of 0.35 and 1.42 for predicting no change", "least_change_taken_as_resolved": "0.95 eV"}}}, "known_limit": "Our DFT code often warns that a k-mesh, which is shifted off Γ, lacks the crystal's symmetry. For 107 bulk crystals with that warning, the HSE06 gaps were within 0.1 eV of VASP's. Its effect on the slabs is untested.", "warnings": ["Nothing tests how far the two crystals would react in time, or whether this interface could be grown. Other faces, endings or oxygen contents can give very different values."], "caution": "Some of these results are doubtful; see the notes after them.", "substrate": {"formula": "IrAs3", "space_group": "Im-3", "lattice_lengths_A": [8.492, 8.492, 8.492], "face": "(100)", "cells_in_the_ending": 1, "outer_planes_before_relaxing": "As₂, As₄ at 1.3 Å, Ir₄ at 2.1 Å, As₄ at 3.0 Å (the cut goes through a plane of As₄, and leaves it partly filled, with As₂)", "on_the_relaxed_bare_face": "each element's outermost atom lies at a depth of 0.0 Å for As and 2.1 Å for Ir", "hse06_gap_eV": 0.73, "r2scan_rvv10_gap_without_spin_orbit_coupling_eV": 0.4, "spin_orbit_coupling_included": true, "bare_ionisation_energy_eV": 5.03, "bare_electron_affinity_eV": 4.31}, "film": {"formula": "CuPN2", "space_group": "I-42d", "lattice_lengths_A": [4.45, 4.45, 7.667], "face": "(101)", "cells_in_the_ending": 2, "outer_planes_before_relaxing": "Cu, N at 0.5 Å, Cu at 1.0 Å, P₂N₂ at 1.8 Å", "on_the_relaxed_bare_face": "each element's outermost atom lies at a depth of 0.0 Å for Cu, 0.3 Å for N and 1.7 Å for P", "note": "The lattice lengths are the unstrained crystal's, and the bare levels the strained film's.", "hse06_gap_eV": 3.29, "r2scan_rvv10_gap_without_spin_orbit_coupling_eV": 2.12, "spin_orbit_coupling_included": true, "bare_ionisation_energy_eV": 6.17, "bare_electron_affinity_eV": 2.88}, "fit": "4 cells of CuPN₂(101) on 1 of IrAs₃(100), with [010] along [001], in 72.1 Å² and 256 atoms; the film is strained by −4.2% and −4.6% in the plane and +3.5% along its normal", "values": {"valence_offset_eV": -1.65, "conduction_offset_eV": 0.91, "work_of_separation_J_per_m2": 1.8, "shortest_distance_across_A": 2.32, "interface_dipole_eV": -0.51, "alignment": "straddling (type I), with the lower conduction edge in IrAs₃ and the higher valence edge in IrAs₃"}, "standard_errors": {}, "definitions": {"valence_offset_eV": "The film's valence edge less the substrate's.", "conduction_offset_eV": "The film's conduction edge less the substrate's.", "work_of_separation_J_per_m2": "The energy to part the interface into two relaxed slabs, with the film still strained.", "shortest_distance_across_A": "The shortest distance between an atom of the substrate and one of the film.", "interface_dipole_eV": "How far joining raises the film's levels against the substrate's, from where a common vacuum level puts them."}, "search": ["the learned potential PET-MAD, with D3's dispersion, relaxed 32 placings, and has a work of separation of 1.98 J/m² for this one", "IrAs₃ ends, before relaxing and in one cell of its face, in As₂, As₄ at 1.3 Å, Ir₄ at 2.1 Å, As₄ at 3.0 Å (the cut goes through a plane of As₄, and leaves it partly filled, with As₂)", "CuPN₂(101) is made neutral by a partly filled outer plane, and ends, before relaxing and in 2 cells of its face, in Cu, N at 0.5 Å, Cu at 1.0 Å, P₂N₂ at 1.8 Å"], "other_endings": [], "bonding": "shortest distance across 2.32 Å (Cu–As, the film's atom first); contacts within 1.17 times their covalent radii and 0.7 Å of both atoms' shortest: Cu–As 6.9 per nm² at 2.32–2.65 Å, P–As 2.8 per nm² at 2.38–2.47 Å, Cu–Ir 2.8 per nm² at 2.60–2.71 Å", "structure": {"cell_A": [[8.492, 0.0, 0.0], [0.0, 8.492, 0.0], [0.0, 0.0, 60.48]], "symbols": "As As As As As As Ir Ir Ir Ir As As As As As As As As As As As As Ir Ir Ir Ir As As As As As As As As As As As As Ir Ir Ir Ir As As As As As As As As As As As As Ir Ir Ir Ir As As As As As As As As As As As As Ir Ir Ir Ir As As As As As As As As As As As As Ir Ir Ir Ir As As As As As As Cu N Cu N N P P N N P P N N Cu Cu N N Cu Cu N N P P N N P P N N Cu Cu N N Cu Cu N N P P N N P P N N Cu Cu N N Cu Cu N N P P N N P P N N Cu Cu N N Cu Cu N N P P N N P P N N Cu N Cu Cu N Cu N N P P N N P P N N Cu Cu N N Cu Cu N N P P N N P P N N Cu Cu N N Cu Cu N N P P N N P P N N Cu Cu N N Cu Cu N N P P N N P P N N Cu Cu N N Cu Cu N N P P N N P P N N Cu N Cu", "substrate_atoms": 96, "positions_from_the_learned_potential_A": [[7.37, 2.92, 7.19], [1.12, 2.93, 7.2], [3.05, 8.48, 8.55], [5.44, 8.48, 8.54], [4.24, 5.4, 8.85], [4.24, 3.11, 8.94], [2.17, 6.41, 9.44], [6.36, 2.11, 9.34], [6.32, 6.41, 9.44], [2.13, 2.11, 9.34], [8.49, 7.28, 10.15], [8.49, 1.24, 10.15], [1.26, 4.26, 10.16], [7.23, 4.26, 10.16], [3.0, 7.23, 11.47], [5.48, 1.28, 11.47], [5.49, 7.22, 11.47], [3.01, 1.28, 11.47], [7.21, 4.24, 12.65], [1.28, 4.24, 12.65], [0.0, 1.23, 12.73], [0.0, 7.26, 12.73], [6.37, 2.12, 13.56], [2.12, 6.37, 13.56], [2.12, 2.12, 13.56], [6.37, 6.37, 13.56], [4.25, 3.01, 14.39], [4.25, 5.48, 14.39], [5.54, 0.0, 14.45], [2.95, 0.0, 14.45], [7.26, 2.95, 15.69], [1.23, 5.54, 15.69], [1.23, 2.95, 15.69], [7.26, 5.54, 15.69], [2.95, 0.0, 16.92], [5.54, 0.0, 16.92], [4.25, 5.48, 16.98], [4.25, 3.01, 16.98], [2.12, 6.37, 17.81], [6.37, 2.12, 17.81], [6.37, 6.37, 17.81], [2.12, 2.12, 17.81], [0.0, 7.26, 18.64], [0.0, 1.23, 18.64], [1.29, 4.25, 18.7], [7.2, 4.25, 18.7], [3.01, 7.2, 19.93], [5.48, 1.29, 19.93], [5.48, 7.2, 19.93], [3.01, 1.29, 19.93], [7.2, 4.25, 21.17], [1.29, 4.25, 21.17], [0.0, 1.23, 21.23], [0.0, 7.26, 21.23], [6.37, 2.12, 22.06], [2.12, 6.37, 22.06], [2.12, 2.12, 22.06], [6.37, 6.37, 22.06], [4.25, 3.01, 22.89], [4.25, 5.48, 22.89], [5.54, 0.0, 22.95], [2.95, 8.49, 22.95], [7.26, 2.95, 24.18], [1.23, 5.54, 24.18], [1.23, 2.95, 24.18], [7.26, 5.54, 24.18], [2.95, 0.0, 25.41], [5.54, 0.0, 25.41], [4.25, 5.48, 25.47], [4.25, 3.01, 25.47], [2.12, 6.37, 26.3], [6.37, 2.12, 26.3], [6.37, 6.37, 26.3], [2.12, 2.12, 26.3], [8.49, 7.26, 27.15], [0.0, 1.23, 27.16], [1.28, 4.25, 27.18], [7.2, 4.25, 27.2], [3.0, 7.22, 28.42], [5.48, 1.26, 28.39], [5.47, 7.2, 28.41], [3.0, 1.28, 28.42], [7.23, 4.22, 29.66], [1.27, 4.21, 29.63], [0.0, 1.21, 29.74], [8.48, 7.27, 29.75], [6.32, 2.09, 30.42], [2.1, 6.37, 30.52], [2.15, 2.09, 30.47], [6.35, 6.38, 30.54], [4.25, 3.08, 31.06], [4.22, 5.42, 30.97], [5.45, 0.01, 31.38], [2.9, 8.49, 31.53], [1.28, 5.17, 32.5], [7.14, 5.27, 32.62], [8.12, 2.33, 53.29], [6.62, 3.43, 53.18], [7.95, 4.69, 52.53], [4.98, 1.91, 51.75], [7.06, 6.28, 51.83], [6.02, 3.16, 51.73], [8.17, 7.53, 51.81], [7.33, 0.27, 51.04], [5.22, 4.53, 51.16], [8.12, 1.58, 50.63], [6.0, 5.89, 50.69], [7.06, 2.82, 50.45], [4.91, 7.06, 50.44], [8.18, 4.27, 49.64], [6.0, 8.49, 49.65], [4.61, 1.4, 49.13], [6.72, 5.62, 49.17], [6.04, 2.75, 48.74], [8.16, 6.97, 48.76], [4.95, 4.18, 47.81], [7.07, 8.42, 47.82], [6.01, 5.41, 47.72], [8.13, 1.16, 47.71], [7.34, 2.49, 47.18], [5.22, 6.73, 47.18], [8.13, 3.81, 46.65], [6.0, 8.05, 46.65], [7.08, 5.04, 46.54], [4.96, 0.79, 46.54], [8.19, 6.46, 45.6], [6.06, 2.21, 45.6], [4.59, 3.55, 45.18], [6.72, 7.8, 45.18], [6.06, 4.89, 44.77], [8.18, 0.65, 44.77], [4.96, 6.32, 43.83], [7.08, 2.07, 43.83], [6.0, 7.55, 43.72], [8.13, 3.31, 43.72], [7.34, 4.63, 43.19], [5.22, 0.38, 43.19], [8.13, 5.95, 42.67], [6.0, 1.7, 42.67], [7.08, 7.18, 42.56], [4.96, 2.93, 42.56], [8.19, 0.11, 41.62], [6.06, 4.35, 41.62], [4.59, 5.69, 41.2], [6.72, 1.45, 41.2], [6.06, 7.03, 40.79], [8.18, 2.79, 40.79], [4.96, 8.46, 39.84], [7.08, 4.21, 39.84], [6.0, 1.2, 39.74], [8.13, 5.45, 39.74], [7.34, 6.77, 39.21], [5.22, 2.52, 39.21], [8.13, 8.09, 38.67], [6.0, 3.85, 38.69], [7.07, 0.82, 38.57], [4.95, 5.07, 38.57], [8.15, 2.26, 37.67], [6.02, 6.53, 37.63], [4.58, 7.85, 37.17], [6.74, 3.63, 37.27], [6.02, 0.74, 36.76], [8.12, 5.01, 36.84], [4.9, 2.24, 36.03], [7.09, 6.44, 35.93], [6.02, 3.4, 35.79], [8.12, 7.68, 35.73], [7.31, 0.5, 35.23], [5.26, 4.72, 35.27], [8.17, 1.83, 34.7], [6.07, 6.0, 34.7], [7.1, 3.05, 34.67], [5.03, 7.23, 34.49], [5.99, 0.3, 33.62], [4.78, 1.81, 33.38], [6.04, 3.18, 32.91], [3.87, 2.33, 53.29], [2.37, 3.43, 53.18], [3.7, 4.69, 52.53], [0.73, 1.91, 51.75], [2.81, 6.28, 51.83], [1.77, 3.16, 51.73], [3.92, 7.53, 51.81], [3.08, 0.27, 51.04], [0.97, 4.53, 51.16], [3.87, 1.58, 50.63], [1.75, 5.89, 50.69], [2.81, 2.82, 50.45], [0.66, 7.06, 50.44], [3.93, 4.27, 49.64], [1.76, 8.49, 49.65], [0.37, 1.4, 49.13], [2.48, 5.62, 49.17], [1.79, 2.75, 48.74], [3.91, 6.97, 48.76], [0.71, 4.18, 47.81], [2.83, 8.42, 47.82], [1.76, 5.41, 47.72], [3.88, 1.16, 47.71], [3.09, 2.49, 47.18], [0.97, 6.73, 47.18], [3.88, 3.81, 46.65], [1.76, 8.05, 46.65], [2.84, 5.04, 46.54], [0.71, 0.79, 46.54], [3.94, 6.46, 45.6], [1.82, 2.21, 45.6], [0.35, 3.55, 45.18], [2.47, 7.8, 45.18], [1.81, 4.89, 44.77], [3.94, 0.65, 44.77], [0.71, 6.32, 43.83], [2.84, 2.07, 43.83], [1.76, 7.55, 43.72], [3.88, 3.31, 43.72], [3.09, 4.63, 43.19], [0.97, 0.38, 43.19], [3.88, 5.95, 42.67], [1.76, 1.7, 42.67], [2.84, 7.18, 42.56], [0.71, 2.93, 42.56], [3.94, 0.11, 41.62], [1.82, 4.35, 41.62], [0.35, 5.69, 41.2], [2.47, 1.45, 41.2], [1.81, 7.03, 40.79], [3.94, 2.79, 40.79], [0.71, 8.46, 39.84], [2.84, 4.21, 39.84], [1.76, 1.2, 39.74], [3.88, 5.45, 39.74], [3.09, 6.77, 39.21], [0.97, 2.52, 39.21], [3.89, 8.08, 38.65], [1.76, 3.85, 38.69], [2.82, 0.81, 38.56], [0.72, 5.09, 38.58], [3.88, 2.25, 37.7], [1.83, 6.54, 37.56], [0.36, 7.9, 37.22], [2.5, 3.63, 37.27], [1.87, 0.72, 36.69], [3.9, 5.01, 36.72], [0.69, 2.18, 36.0], [2.86, 6.41, 35.77], [1.75, 3.4, 35.79], [3.93, 7.63, 35.61], [3.16, 0.49, 35.13], [0.94, 4.73, 35.41], [3.93, 1.92, 34.71], [1.64, 6.0, 34.69], [2.8, 3.07, 34.63], [0.71, 7.32, 34.61], [1.76, 0.23, 33.56], [0.36, 1.55, 33.31], [1.58, 2.92, 32.89]], "relaxed_positions_A": [[7.37, 2.92, 7.19], [1.12, 2.93, 7.2], [3.05, 8.48, 8.55], [5.44, 8.48, 8.54], [4.24, 5.4, 8.85], [4.24, 3.11, 8.94], [2.17, 6.41, 9.44], [6.36, 2.11, 9.34], [6.32, 6.41, 9.44], [2.13, 2.11, 9.34], [8.49, 7.28, 10.15], [8.49, 1.24, 10.15], [1.26, 4.26, 10.16], [7.23, 4.26, 10.16], [3.0, 7.23, 11.47], [5.48, 1.28, 11.47], [5.49, 7.22, 11.47], [3.01, 1.28, 11.47], [7.21, 4.24, 12.65], [1.28, 4.24, 12.65], [0.0, 1.23, 12.73], [0.0, 7.26, 12.73], [6.37, 2.12, 13.56], [2.12, 6.37, 13.56], [2.12, 2.12, 13.56], [6.37, 6.37, 13.56], [4.25, 3.01, 14.39], [4.25, 5.48, 14.39], [5.54, 0.0, 14.45], [2.95, 0.0, 14.45], [7.26, 2.95, 15.69], [1.23, 5.54, 15.69], [1.23, 2.95, 15.69], [7.26, 5.54, 15.69], [2.95, 0.0, 16.92], [5.54, 0.0, 16.92], [4.25, 5.48, 16.98], [4.25, 3.01, 16.98], [2.12, 6.37, 17.81], [6.37, 2.12, 17.81], [6.37, 6.37, 17.81], [2.12, 2.12, 17.81], [0.0, 7.26, 18.64], [0.0, 1.23, 18.64], [1.29, 4.25, 18.7], [7.2, 4.25, 18.7], [3.01, 7.2, 19.93], [5.48, 1.29, 19.93], [5.48, 7.2, 19.93], [3.01, 1.29, 19.93], [7.2, 4.25, 21.17], [1.29, 4.25, 21.17], [0.0, 1.23, 21.23], [0.0, 7.26, 21.23], [6.37, 2.12, 22.06], [2.12, 6.37, 22.06], [2.12, 2.12, 22.06], [6.37, 6.37, 22.06], [4.25, 3.01, 22.89], [4.25, 5.48, 22.89], [5.54, 0.0, 22.95], [2.95, 8.49, 22.95], [7.26, 2.95, 24.18], [1.23, 5.54, 24.18], [1.23, 2.95, 24.18], [7.26, 5.54, 24.18], [2.95, 0.0, 25.41], [5.54, 0.0, 25.41], [4.25, 5.48, 25.47], [4.25, 3.01, 25.47], [2.12, 6.37, 26.3], [6.37, 2.12, 26.3], [6.37, 6.37, 26.3], [2.12, 2.12, 26.3], [8.49, 7.26, 27.15], [-0.0, 1.23, 27.15], [1.28, 4.25, 27.2], [7.2, 4.25, 27.2], [3.0, 7.22, 28.42], [5.47, 1.29, 28.4], [5.47, 7.21, 28.42], [2.99, 1.28, 28.42], [7.2, 4.25, 29.68], [1.24, 4.22, 29.65], [-0.03, 1.24, 29.74], [8.47, 7.29, 29.75], [6.3, 2.11, 30.45], [2.09, 6.37, 30.51], [2.11, 2.1, 30.46], [6.35, 6.41, 30.57], [4.21, 3.09, 31.08], [4.22, 5.39, 30.93], [5.4, 0.02, 31.37], [2.88, 8.49, 31.52], [1.34, 5.18, 32.51], [7.17, 5.26, 32.62], [8.14, 2.32, 53.34], [6.64, 3.42, 53.23], [7.98, 4.68, 52.58], [5.01, 1.9, 51.8], [7.08, 6.27, 51.88], [6.04, 3.16, 51.78], [8.19, 7.52, 51.86], [7.35, 0.26, 51.09], [5.25, 4.52, 51.21], [8.14, 1.58, 50.68], [6.03, 5.88, 50.74], [7.08, 2.81, 50.5], [4.94, 7.05, 50.49], [8.2, 4.26, 49.69], [6.03, 8.48, 49.7], [4.64, 1.39, 49.18], [6.75, 5.61, 49.22], [6.06, 2.74, 48.8], [8.19, 6.96, 48.81], [4.98, 4.17, 47.86], [7.1, 8.42, 47.87], [6.03, 5.4, 47.77], [8.15, 1.15, 47.76], [7.37, 2.48, 47.23], [5.24, 6.72, 47.23], [8.15, 3.8, 46.7], [6.03, 8.04, 46.7], [7.11, 5.03, 46.59], [4.99, 0.78, 46.59], [8.21, 6.45, 45.65], [6.09, 2.21, 45.65], [4.62, 3.55, 45.23], [6.74, 7.79, 45.23], [6.09, 4.88, 44.82], [8.21, 0.64, 44.82], [4.99, 6.31, 43.88], [7.11, 2.07, 43.88], [6.03, 7.54, 43.77], [8.15, 3.3, 43.77], [7.37, 4.62, 43.24], [5.24, 0.37, 43.24], [8.15, 5.94, 42.72], [6.03, 1.69, 42.72], [7.11, 7.17, 42.61], [4.99, 2.92, 42.61], [8.21, 0.1, 41.67], [6.09, 4.35, 41.67], [4.62, 5.69, 41.25], [6.74, 1.44, 41.25], [6.09, 7.02, 40.84], [8.21, 2.78, 40.84], [4.99, 8.45, 39.89], [7.11, 4.21, 39.89], [6.03, 1.19, 39.79], [8.15, 5.44, 39.79], [7.37, 6.76, 39.26], [5.24, 2.51, 39.26], [8.16, 8.08, 38.72], [6.03, 3.84, 38.74], [7.1, 0.81, 38.61], [4.97, 5.06, 38.61], [8.19, 2.24, 37.68], [6.07, 6.51, 37.65], [4.6, 7.83, 37.21], [6.75, 3.62, 37.31], [6.07, 0.72, 36.8], [8.18, 5.01, 36.87], [4.94, 2.22, 36.04], [7.11, 6.42, 35.93], [6.05, 3.39, 35.83], [8.15, 7.66, 35.76], [7.35, 0.48, 35.25], [5.27, 4.7, 35.3], [8.2, 1.82, 34.71], [6.08, 5.97, 34.72], [7.13, 3.04, 34.7], [5.05, 7.2, 34.51], [6.02, 0.27, 33.61], [4.81, 1.78, 33.38], [6.1, 3.15, 32.94], [3.9, 2.32, 53.34], [2.4, 3.42, 53.23], [3.73, 4.68, 52.58], [0.76, 1.9, 51.8], [2.84, 6.27, 51.88], [1.8, 3.16, 51.78], [3.95, 7.52, 51.86], [3.11, 0.26, 51.09], [1.0, 4.52, 51.21], [3.9, 1.58, 50.68], [1.78, 5.88, 50.74], [2.84, 2.81, 50.5], [0.69, 7.05, 50.49], [3.96, 4.26, 49.69], [1.78, 8.48, 49.7], [0.39, 1.39, 49.18], [2.5, 5.61, 49.22], [1.82, 2.74, 48.8], [3.94, 6.96, 48.81], [0.73, 4.17, 47.86], [2.85, 8.42, 47.87], [1.79, 5.4, 47.77], [3.91, 1.15, 47.76], [3.12, 2.48, 47.23], [1.0, 6.72, 47.23], [3.91, 3.8, 46.7], [1.78, 8.04, 46.7], [2.86, 5.03, 46.59], [0.74, 0.78, 46.59], [3.97, 6.45, 45.65], [1.84, 2.21, 45.65], [0.38, 3.55, 45.23], [2.5, 7.79, 45.23], [1.84, 4.88, 44.82], [3.96, 0.64, 44.82], [0.74, 6.31, 43.88], [2.86, 2.07, 43.88], [1.78, 7.54, 43.77], [3.91, 3.3, 43.77], [3.12, 4.62, 43.24], [1.0, 0.37, 43.24], [3.91, 5.94, 42.72], [1.78, 1.69, 42.72], [2.86, 7.17, 42.61], [0.74, 2.92, 42.61], [3.97, 0.1, 41.67], [1.84, 4.35, 41.67], [0.38, 5.69, 41.25], [2.5, 1.44, 41.25], [1.84, 7.02, 40.84], [3.96, 2.78, 40.84], [0.74, 8.45, 39.89], [2.86, 4.21, 39.89], [1.78, 1.19, 39.79], [3.91, 5.44, 39.79], [3.12, 6.76, 39.26], [1.0, 2.51, 39.26], [3.92, 8.07, 38.69], [1.79, 3.84, 38.73], [2.85, 0.8, 38.61], [0.74, 5.07, 38.63], [3.92, 2.22, 37.7], [1.88, 6.52, 37.6], [0.37, 7.87, 37.26], [2.51, 3.61, 37.3], [1.9, 0.7, 36.74], [3.94, 5.01, 36.8], [0.72, 2.16, 36.01], [2.88, 6.41, 35.81], [1.78, 3.39, 35.81], [3.96, 7.62, 35.65], [3.19, 0.47, 35.15], [0.98, 4.71, 35.41], [3.97, 1.89, 34.73], [1.69, 5.99, 34.71], [2.84, 3.04, 34.65], [0.72, 7.28, 34.62], [1.76, 0.2, 33.56], [0.38, 1.57, 33.31], [1.69, 2.92, 32.9]], "largest_force_eV_per_A": 0.035}, "notes_on_the_results": {"warnings": ["Alone, the slab of IrAs₃ has states deep in its gap, as a face that isn't fully reconstructed does. Its bare levels, the dipole and the work may therefore be far from a real surface's, and so may the line-up where the crystals hardly bond.", "In the slab of CuPN₂, the elements' potentials have shifted from the bulk's by amounts that differ by 0.41 eV, and their mean places its edges.", "Alone, the slab of CuPN₂ has states deep in its gap, as a face that isn't fully reconstructed does. Its bare levels, the dipole and the work may therefore be far from a real surface's, and so may the line-up where the crystals hardly bond.", "The joined cell has next to no gap in r²SCAN, so the offsets depend on how the states there are filled."]}, "run_times": ["structure search with the learned potential PET-MAD and D3 (256 atoms): 843 s on 16 vCPUs (AMD EPYC).", "r²SCAN+rVV10 potentials and edges of a bulk crystal in our DFT code, 2 runs (8 to 16 atoms): 6 to 7 s each on 16 vCPUs (AMD EPYC).", "HSE06 band edges of a bulk crystal in our DFT code, 2 runs (8 to 16 atoms): 8 to 31 s each on 16 vCPUs (AMD EPYC).", "r²SCAN+rVV10 relaxation of a slab in our DFT code, 3 runs (96 to 256 atoms): 250 to 1,242 s each on 16 vCPUs (AMD EPYC, Intel Xeon).", "r²SCAN+rVV10 single point of a slab in our DFT code (256 atoms): 623 s on 60 vCPUs (AMD EPYC).", "r²SCAN+rVV10 single point of a slab in our DFT code, 2 runs (96 to 160 atoms): 198 to 222 s each on 16 vCPUs (AMD EPYC)."]}